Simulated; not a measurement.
{"series": "Ordered monolayers: R = biphenyl-4-yl; bare GaN(10-10); 2.43 molecules per nm²", "what_changes": "the head", "about": "These values are gathered from the members' own records, and the series may have further members that aren't given here. A pair of members is compared in the methods that have both. The methods disagree on it if two put it in opposite orders, each by more than any stated margin, and it's otherwise too close to tell if one is within that margin. Signs are counted likewise. A percentage is null where the mean size is within the margin. Agreement between methods doesn't show that they're right.", "quantities": [{"quantity": "the energy of the equation, per molecule, in eV", "methods_and_checks": ["Plane-wave PAW DFT in VASP 6.6.1, at 0 K with no vibrations. rev-vdW-DF2 relaxed the structures, and r²SCAN+rVV10, optB88-vdW and BEEF-vdW are single points on those. These calculations missed our marks against measured monolayers, as their changes of work function are off by 69 to 87%, mostly too negative, and their energies are unchecked. A second, harder search of 55 random layers found a packing over 0.1 eV lower for 3 of them, by up to 0.3 eV (16%). It moved their changes of work function, which depend strongly on the packing, by about 0.14 eV (12%) on average, and by up to 1.6 eV."], "members": [{"member": "R–COOH → RCOO* + H*", "rev-vdW-DF2": -3.97, "r²SCAN+rVV10": -4.33, "optB88-vdW": -4.36, "BEEF-vdW": -3.62}, {"member": "R–PO(OH)₂ → RPO₃H* + H*", "note": "Protons moved as it relaxed. In each cell the molecules have given 4 to the face, where by the equation they give 2. The values are of the relaxed structure.", "rev-vdW-DF2": -5.52, "r²SCAN+rVV10": -5.96, "optB88-vdW": -5.94, "BEEF-vdW": -5.17}, {"member": "R–SH → RS* + H*", "rev-vdW-DF2": -3.45, "r²SCAN+rVV10": -3.74, "optB88-vdW": -3.75, "BEEF-vdW": -2.97}], "agreement": {"margin": 0.1, "all methods": {"on_each_member's_sign": {"agree": 3, "disagree": 0}, "on_each_pair's_order": {"agree": 3, "disagree": 0}}, "r²SCAN+rVV10 against rev-vdW-DF2": {"on_each_member's_sign": {"agree": 3, "disagree": 0}, "on_each_pair's_order": {"agree": 3, "disagree": 0}, "mean_difference": -0.363, "mean_absolute_difference_as_percent_of_the_mean_size": 8.4, "mean_absolute_difference_in_changes_between_members_as_percent_of_their_mean_size": 7.2}, "optB88-vdW against rev-vdW-DF2": {"on_each_member's_sign": {"agree": 3, "disagree": 0}, "on_each_pair's_order": {"agree": 3, "disagree": 0}, "mean_difference": -0.37, "mean_absolute_difference_as_percent_of_the_mean_size": 8.6, "mean_absolute_difference_in_changes_between_members_as_percent_of_their_mean_size": 5.8}, "BEEF-vdW against rev-vdW-DF2": {"on_each_member's_sign": {"agree": 3, "disagree": 0}, "on_each_pair's_order": {"agree": 3, "disagree": 0}, "mean_difference": 0.393, "mean_absolute_difference_as_percent_of_the_mean_size": 9.1, "mean_absolute_difference_in_changes_between_members_as_percent_of_their_mean_size": 6.3}}}, {"quantity": "the change of work function, in eV", "methods_and_checks": ["Plane-wave PAW DFT in VASP 6.6.1, at 0 K with no vibrations. rev-vdW-DF2 relaxed the structures, and r²SCAN+rVV10, optB88-vdW and BEEF-vdW are single points on those. These calculations missed our marks against measured monolayers, as their changes of work function are off by 69 to 87%, mostly too negative, and their energies are unchecked. A second, harder search of 55 random layers found a packing over 0.1 eV lower for 3 of them, by up to 0.3 eV (16%). It moved their changes of work function, which depend strongly on the packing, by about 0.14 eV (12%) on average, and by up to 1.6 eV."], "members": [{"member": "R–COOH → RCOO* + H*", "rev-vdW-DF2": -1.22, "r²SCAN+rVV10": -1.2, "optB88-vdW": -1.22, "BEEF-vdW": -1.15}, {"member": "R–PO(OH)₂ → RPO₃H* + H*", "note": "Protons moved as it relaxed. In each cell the molecules have given 4 to the face, where by the equation they give 2. The values are of the relaxed structure.", "rev-vdW-DF2": 1.1, "r²SCAN+rVV10": 1.23, "optB88-vdW": 1.12, "BEEF-vdW": 1.25}, {"member": "R–SH → RS* + H*", "rev-vdW-DF2": -0.77, "r²SCAN+rVV10": -0.73, "optB88-vdW": -0.76, "BEEF-vdW": -0.68}], "agreement": {"margin": 0.3, "all methods": {"on_each_member's_sign": {"agree": 3, "disagree": 0}, "on_each_pair's_order": {"agree": 3, "disagree": 0}}, "r²SCAN+rVV10 against rev-vdW-DF2": {"on_each_member's_sign": {"agree": 3, "disagree": 0}, "on_each_pair's_order": {"agree": 3, "disagree": 0}, "mean_difference": 0.0633, "mean_absolute_difference_as_percent_of_the_mean_size": 6.1, "mean_absolute_difference_in_changes_between_members_as_percent_of_their_mean_size": 4.7}, "optB88-vdW against rev-vdW-DF2": {"on_each_member's_sign": {"agree": 3, "disagree": 0}, "on_each_pair's_order": {"agree": 3, "disagree": 0}, "mean_difference": 0.01, "mean_absolute_difference_as_percent_of_the_mean_size": 1.0, "mean_absolute_difference_in_changes_between_members_as_percent_of_their_mean_size": 0.9}, "BEEF-vdW against rev-vdW-DF2": {"on_each_member's_sign": {"agree": 3, "disagree": 0}, "on_each_pair's_order": {"agree": 3, "disagree": 0}, "mean_difference": 0.103, "mean_absolute_difference_as_percent_of_the_mean_size": 10.0, "mean_absolute_difference_in_changes_between_members_as_percent_of_their_mean_size": 3.4}}}]}